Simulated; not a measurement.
{"formula": "Na2GdIO6", "space_group": "P2_1/c", "property": "magnetic ordering temperature, exchange couplings and magnons", "method": {"name": "r²SCAN fit to collinear orders' energies, with a classical Monte Carlo", "program": "The DFT code and UppASD 6.0.2", "known_error": "Our tests had too few crystals with such spins to give its error."}, "notes": ["These values belong to the calculated collinear order, which may well not be the real one, and another order would have others.", "The couplings are from the energies of collinear orders, with the relaxed crystal held. 17 runs were made, in cells of up to 40 atoms. The k-meshes have 16 to 36 points.", "The model leaves out anisotropy, which can hold a collinear order against a small gain.", "The Curie–Weiss temperature is much rougher than an ordering temperature, and can have the wrong sign where couplings compete.", "A coupling's neighbours are the number of such pairs that an atom of its first site has, on average.", "With the same couplings, quantum spins S would have mean-field and Curie–Weiss temperatures (S + 1)/S times as large as these classical ones.", "The model leaves out the spins' dipolar energy, which matters where they order at a few kelvin.", "The values leave out spin–orbit coupling.", "The remaining notes are on the crystal's structure and ground state.", "The gap in r²SCAN is typically 20 to 30% too narrow, by our tests.", "r²SCAN can choose the wrong magnetic order, or give one to a crystal that really has none."], "caution": "Some of these results are doubtful; see the notes after them.", "structure": {"cell": {"a": 5.602, "b": 5.728, "c": 9.764, "beta": 124.84}, "sites": [["Na", "4e", 0.2578, 0.0396, 0.7486], ["Gd", "2a", 0, 0, 0], ["I", "2d", 0.5, 0, 0.5], ["O", "4e", 0.1829, 0.0329, 0.276], ["O", "4e", 0.2731, 0.6818, 0.0446], ["O", "4e", 0.3787, 0.2295, 0.0532]], "relaxed_in": "r²SCAN", "starting_structure": "a guess, made by putting other elements into another crystal's structure, and relaxing or resizing it with learned potentials"}, "values": {"neel_temperature_K": null, "mean_field_temperature_K": null, "curie_weiss_temperature_K": -1.3, "model_keeps_the_order": false, "magnon_bandwidth_meV": null, "mean_spins_with_what_they_induce_μB": {"Gd": 7.0}, "chief_couplings": [{"pair": "Gd–Gd", "distance_Å": 5.6, "neighbours": 2, "spins": "parallel", "J_meV": -0.01}, {"pair": "Gd–Gd", "distance_Å": 5.67, "neighbours": 4, "spins": "opposed", "J_meV": -0.03}, {"pair": "Gd–Gd", "distance_Å": 5.67, "neighbours": 4, "spins": "opposed", "J_meV": -0.02}, {"pair": "Gd–Gd", "distance_Å": 5.73, "neighbours": 2, "spins": "parallel", "J_meV": -0.05}, {"pair": "Gd–Gd", "distance_Å": 8.01, "neighbours": 2, "spins": "parallel", "J_meV": 0.0}]}, "ground_state": {"method": "r²SCAN", "program": "dft", "energy_above_hull_meV_per_atom": 0, "magnetic_order": "antiferromagnetic", "kind_of_order_is_decided_in_this_method": false}, "notes_on_the_results": {"notes": ["They are fitted to E = −Σ J e·e over pairs of unit vectors, so a positive J favours parallel spins. There are 6 couplings, out to 8.0 Å, which take in those of longer bonds. Of the couplings, 1 is too small to tell from none, and taken as none. The fit has no separate term for one bond within that reach, at 8.01 Å, so its coupling is either missing or taken in by others. The fit misses the energies by 0.00 meV per spin, where those energies span 0.23 meV per spin.", "All of one atom's couplings add up to: Gd +0.07 meV. In such a sum each counts as positive where it favours this order. In the model, parallel spins lie 0.20 meV per spin above this order, with the structure held.", "Cooled in UppASD, the model ends in a spiral or canted state, 0.03 meV per spin below this order. That gain is 45.5% of the cooled state's energy. In that state the Gd–Gd pairs at 5.67 Å that are opposed in this order have a mean cosine of −0.50, and the Gd–Gd pairs at 5.73 Å that are parallel in this order have a mean cosine of −0.50.", "In a classical Monte Carlo (UppASD) the cooled state orders at 0.15 K, against 0.49 K in mean field. Since that state isn't the collinear order that was calculated, neither of its temperatures is given as a value.", "The remaining notes are on the crystal's structure and ground state.", "The magnetic order is undecided, since the lowest states are too close to rank with confidence.", "The gap depends on the order: in r²SCAN and on the same k-points, another state, with a net moment of 7.0 μB per formula unit, has a gap that is 0.16 eV narrower."]}, "run_times": {"this_property": ["r²SCAN single point, 16 runs (spin-polarised): from 7 s (40 atoms, 16 k-points) to 35 s (40 atoms, 18 k-points) on 16 vCPUs, summing to 4.8 min.", "r²SCAN single point (20 atoms, 36 k-points, spin-polarised): 20 s on 4 vCPUs (Intel Xeon).", "UppASD, classical Heisenberg Monte Carlo temperature scan with the model's ground state (2 spins and 14 couplings per cell, supercells of some thousands of spins): 35 s on 16 vCPUs (AMD EPYC).", "Together these used 88 vCPU-minutes."]}}